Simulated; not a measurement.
{"solid": "Hf", "about": "An element, for the thermochemistry of conductors' atomic layer deposition. It was relaxed from a database's structure, with no shaking. No other forms were searched, so this needn't be the lowest or the usual one.", "method": "Plane-wave PAW DFT, with no Hubbard U or spin–orbit coupling. rev-vdW-DF2 made the structures, and the other functionals are single points on those. Each energy had a search for lower electronic states, and is extrapolated to no smearing. optB88-vdW is close kin to rev-vdW-DF2, so their agreement shows little, and RPBE has no dispersion, which leaves layered and molecular crystals strained or unbound. Every functional's thermal terms come from rev-vdW-DF2's harmonic phonons (by phonopy), at a fixed volume, with no electronic, magnetic or configurational entropy. Melting, sublimation and other changes of phase are ignored.", "in_rev-vdW-DF2": {"space_group": "P6_3/mmc (194)", "volume_in_Å³_an_atom": 22.0, "shortest_distances_in_Å": {"Hf–Hf": 3.113}, "structure": {"cell": {"a_Å": 3.178, "b_Å": 3.178, "c_Å": 5.03, "alpha": 90.0, "beta": 90.0, "gamma": 120.0}, "fractional_positions": "Hf 0.3333 0.6667 0.2500; Hf 0.6667 0.3333 0.7500"}, "phonons": {"atoms_in_the_supercell": 48, "highest_in_cm⁻¹_with_no_LO–TO_splitting": 155, "zero_point_energy_in_eV_an_atom": 0.019, "entropy_at_298_K_in_J/K_a_mole_of_formula_units": 44.0}}, "relaxed_in_each_other_functional": {"r²SCAN+rVV10": {"volume_changes_by_percent": 0.4}, "optB88-vdW": {"volume_changes_by_percent": 0.7}, "RPBE": {"volume_changes_by_percent": 5.2}}, "run_times": ["rev-vdW-DF2 relaxation of a crystal (2 atoms): 43 s on 16 vCPUs (Intel Xeon).", "rev-vdW-DF2 single point, with a search for lower electronic states (2 atoms): 12 s on 16 vCPUs (Intel Xeon).", "r²SCAN+rVV10 single point, with a search for lower electronic states (2 atoms): 30 s on 16 vCPUs (Intel Xeon).", "optB88-vdW single point, with a search for lower electronic states (2 atoms): 9 s on 16 vCPUs (AMD EPYC).", "RPBE single point, with a search for lower electronic states (2 atoms): 10 s on 16 vCPUs (Intel Xeon).", "rev-vdW-DF2 forces for phonopy's finite displacements, in the DFT code (48 atoms): 257 s on 16 vCPUs (AMD EPYC).", "r²SCAN+rVV10 relaxation of a crystal (2 atoms): 7 s on 16 vCPUs (AMD EPYC).", "optB88-vdW relaxation of a crystal (2 atoms): 9 s on 16 vCPUs (AMD EPYC).", "RPBE relaxation of a crystal (2 atoms): 7 s on 16 vCPUs (Intel Xeon)."]}